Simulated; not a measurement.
{"material": "Pm-3m KTaO₃(110) on Pnma LaCrO₃(100)", "family": "junctions of semiconductors and insulators", "design": {"substrate": "LaCrO3", "film": "KTaO3", "fit": 1}, "method": "One abrupt interface between two stoichiometric slabs in vacuum, at 0 K, with the film strained to the substrate. Indices are on the axes of each space group's standard setting. Each crystal was relaxed beforehand in r²SCAN+rVV10 in VASP. The learned potential PET-MAD ranked its faces and endings, and with D3 chose the arrangement, and but for magnetic metals and some other magnets set the film's thinning and inner displacements and each slab's far face, which DFT holds as they are. r²SCAN+rVV10 in our DFT code (PAW, 480 eV, dipole correction) relaxed up to 6 Å on each side of the interface, and the same atoms of each slab alone, for up to three pairs of endings. The values are those of the pair with the highest work of separation less the cost of its two cuts, which is the potential's less what the bare slabs gain in DFT. Band edges are those of the unstrained bulk crystals in HSE06, plus any spin–orbit shift from r²SCAN in VASP, lined up by the atoms' potentials in each slab's middle, and followed to the interface along any field there.", "check_against_measurements": {"summary": "The valence offsets were compared with published measurements on 103 pairs, whatever face was measured, and the conduction offsets on 40, many of them derived from measured gaps. They were 0.91 and 0.93 eV off (root mean square). Half of the valence offsets were within 0.38 eV, but 19 missed by over 1 eV, and the worst by 3.9 eV. Sorted afterwards, those with a face that is said to be made neutral by a partly filled plane, or with a warning of a field, did no better than predicting no change, and those with a gap of over 6 eV were about 1.2 eV off. The work and the dipole are unchecked. About a fifth of the library was added after this comparison: most of its magnets, ordered alloys and semimetals, every crystal of over 24 atoms, and those with Pr, Nd or a noble gas.", "properties": {"valence offset": {"bar": "missed, with a mean error in a change of 0.92 eV, against a bar of 0.35 and 1.76 for predicting no change", "least_change_taken_as_resolved": "0.95 eV"}, "conduction offset": {"bar": "missed, with a mean error in a change of 0.70 eV, against a bar of 0.35 and 1.42 for predicting no change", "least_change_taken_as_resolved": "0.95 eV"}}}, "warnings": ["HSE06 can miss a magnet's gap by over 1 eV. It makes those of iron(III)'s and chromium(III)'s oxides too wide, and those of manganese(II)'s compounds too narrow.", "Nothing tests how far the two crystals would react in time, or whether this interface could be grown. Other faces, endings or oxygen contents can give very different values."], "caution": "Some of these results are doubtful; see the notes after them.", "substrate": {"formula": "LaCrO3", "space_group": "Pnma", "lattice_lengths_A": [5.47, 7.74, 5.513], "face": "(100)", "cells_in_the_ending": 1, "outer_planes_before_relaxing": "O₂, La₂Cr₂O₂ at 1.2 Å, O₄ at 2.6 Å (the cut goes through a plane of O₄, and leaves it partly filled, with O₂)", "on_the_relaxed_bare_face": "each element's outermost atom lies at a depth of 0.0 Å for O, 0.9 Å for La and 1.0 Å for Cr", "space_group_note": "The group is that without the spins. The cell was relaxed in a magnetic order of lower symmetry.", "hse06_gap_eV": 4.41, "r2scan_rvv10_gap_without_spin_orbit_coupling_eV": 2.45, "spin_orbit_coupling_included": false, "bare_ionisation_energy_eV": 6.34, "bare_electron_affinity_eV": 1.93}, "film": {"formula": "KTaO3", "space_group": "Pm-3m", "lattice_lengths_A": [3.982, 3.982, 3.982], "face": "(110)", "cells_in_the_ending": 1, "outer_planes_before_relaxing": "O, KTaO at 1.4 Å, O₂ at 2.8 Å (the cut goes through a plane of O₂, and leaves it partly filled, with O)", "on_the_relaxed_bare_face": "each element's outermost atom lies at a depth of 0.0 Å for K, 0.4 Å for O and 1.8 Å for Ta", "note": "The lattice lengths are the unstrained crystal's, and the bare levels the strained film's.", "hse06_gap_eV": 3.43, "r2scan_rvv10_gap_without_spin_orbit_coupling_eV": 2.63, "spin_orbit_coupling_included": true, "bare_ionisation_energy_eV": 6.23, "bare_electron_affinity_eV": 2.8}, "fit": "2 cells of KTaO₃(110) on 1 of LaCrO₃(100), with [1-10] along [001], in 42.7 Å² and 140 atoms; the film is strained by −2.1% and −2.8% in the plane and +1.6% along its normal", "values": {"valence_offset_eV": -0.97, "conduction_offset_eV": -1.95, "work_of_separation_J_per_m2": 3.32, "shortest_distance_across_A": 1.96, "interface_dipole_eV": -1.08, "alignment": "staggered (type II), with the lower conduction edge in KTaO₃ and the higher valence edge in LaCrO₃"}, "standard_errors": {"valence_offset_eV": 0.04, "conduction_offset_eV": 0.04}, "definitions": {"valence_offset_eV": "The film's valence edge less the substrate's.", "conduction_offset_eV": "The film's conduction edge less the substrate's.", "work_of_separation_J_per_m2": "The energy to part the interface into two relaxed slabs, with the film still strained.", "shortest_distance_across_A": "The shortest distance between an atom of the substrate and one of the film.", "interface_dipole_eV": "How far joining raises the film's levels against the substrate's, from where a common vacuum level puts them.", "standard_errors": "Rough allowances for tied endings, a field in a slab, charge in r²SCAN's bands or a semimetal's gap on the k-mesh. They aren't statistical, and leave out the method's own error."}, "search": ["the learned potential PET-MAD, with D3's dispersion, relaxed 32 placings of 2 pairs of endings, and has a work of separation of 3.06 J/m² for this one", "LaCrO₃ ends, before relaxing and in one cell of its face, in O₂, La₂Cr₂O₂ at 1.2 Å, O₄ at 2.6 Å (the cut goes through a plane of O₄, and leaves it partly filled, with O₂)", "KTaO₃ ends, before relaxing and in one cell of its face, in O, KTaO at 1.4 Å, O₂ at 2.8 Å (the cut goes through a plane of O₂, and leaves it partly filled, with O)", "the potential has no spin, and was given Ga in place of Cr"], "other_endings": ["in the same DFT with LaCrO₃ ending in O₂, La₂Cr₂O₂ at 1.5 Å, O₄ at 2.9 Å (the cut goes through a plane of O₄, and leaves it partly filled, with O₂), which ranks 0.01 J/m² behind: valence offset −1.04 eV, conduction offset −2.02 eV, dipole −1.08 eV and work of separation 3.32 J/m², with a bare ionisation energy of 6.27 eV for LaCrO₃ and O–Cr nearest across (its joined cell's furthest atom, of O, moved 2.83 Å; less sure, for a rearranged joined cell and a rearranged bare slab)", "another pair of endings ties with the first, in this ranking or in the potential's alone, so its values could have come first"], "bonding": "shortest distance across 1.96 Å (O–Cr, the film's atom first); contacts within 1.17 times their covalent radii and 0.7 Å of both atoms' shortest: O–Cr 4.7 per nm² at 1.96 Å, Ta–O 4.7 per nm² at 1.98 Å, O–La 4.7 per nm² at 2.73–2.86 Å, K–O 4.7 per nm² at 2.87–2.88 Å", "magnetism": ["bulk LaCrO₃ is antiferromagnetic, with 2.7 µB on Cr, which came lowest from 4 collinear starts in VASP's r²SCAN before it was relaxed, by 28 meV for each magnetic atom; longer and non-collinear orders weren't tried, and the real crystal's may differ", "in our DFT code's spheres, which differ from VASP's, its magnetic atoms nearest the interface have 2.3 µB on Cr, against 2.2 µB on Cr at the bare face; inside the slab they have 2.3 µB on Cr", "LaCrO₃'s cells are counted as magnetic ones, and its slab's moments needn't cancel", "LaCrO₃'s edges leave out spin–orbit coupling", "with spins started as in the bulk, the joined cell has 0.0 µB, and its parts 0.0"], "moments_of_the_structures_atoms_bohr_magnetons": [-0.04, 0.04, -0.0, 0.0, 2.24, -2.24, 0.0, -0.0, -0.01, 0.0, 0.0, -0.0, 0.0, 0.0, -2.3, 2.3, -0.0, 0.0, 0.0, -0.0, -0.01, 0.01, -0.0, -0.0, 2.32, -2.32, 0.0, -0.0, -0.0, 0.0, 0.0, -0.0, 0.0, 0.0, -2.32, 2.32, -0.0, -0.0, 0.0, -0.0, 0.0, -0.0, 0.0, -0.0, 2.31, -2.31, 0.0, 0.0, 0.0, -0.0, 0.0, -0.0, -0.0, -0.0, -2.3, 2.3, -0.0, 0.0, 0.0, -0.0, 0.0, -0.0, -0.0, 0.0, 2.3, -2.3, -0.0, 0.0, -0.01, 0.01, -0.0, 0.0, 0.0, 0.0, 0.0, -0.0, -0.0, -0.0, -0.0, -0.0, -0.0, 0.0, -0.0, -0.0, -0.0, -0.0, -0.0, -0.0, -0.0, -0.0, -0.0, -0.0, -0.0, -0.0, -0.0, -0.0, -0.0, -0.0, -0.0, 0.0, 0.0, 0.0, -0.01, 0.0, -0.01, 0.0, 0.0, -0.0, 0.0, 0.0, 0.0, -0.0, 0.0, -0.0, 0.0, 0.0, 0.0, 0.0, -0.0, 0.0, 0.0, -0.0, 0.0, -0.0, 0.0, 0.0, -0.0, 0.0, -0.0, 0.0, 0.0, -0.0, 0.0, -0.0, -0.0, -0.0, -0.0, 0.01, -0.0, 0.01], "structure": {"cell_A": [[5.513, 0.0, 0.0], [0.0, 7.74, 0.0], [0.0, 0.0, 51.84]], "symbols": "O O La O Cr Cr O La O O O O La O Cr Cr O La O O O O La O Cr Cr O La O O O O La O Cr Cr O La O O O O La O Cr Cr O La O O O O La O Cr Cr O La O O O O La O Cr Cr O La O O O K Ta O O O K Ta O O O K Ta O O O K Ta O O O K Ta O O O K Ta O O O K Ta O O O K Ta O O O K Ta O O O K Ta O O O K Ta O O O K Ta O O O K Ta O O O K Ta O O", "substrate_atoms": 70, "positions_from_the_learned_potential_A": [[3.78, 0.08, 6.53], [3.78, 3.79, 6.53], [2.92, 5.81, 7.39], [0.41, 1.94, 7.37], [5.37, 3.8, 7.57], [5.37, 0.08, 7.57], [5.37, 5.8, 7.55], [2.81, 1.94, 7.6], [1.53, 7.53, 8.65], [1.53, 4.08, 8.65], [4.35, 0.26, 9.16], [4.34, 3.6, 9.16], [0.09, 5.8, 10.1], [2.4, 1.93, 10.25], [2.76, 3.86, 10.25], [2.76, 0.01, 10.25], [3.11, 5.8, 10.23], [0.0, 1.93, 10.44], [1.26, 7.45, 11.51], [1.26, 4.16, 11.51], [4.0, 0.29, 11.79], [4.0, 3.58, 11.79], [2.73, 5.8, 12.92], [0.38, 1.94, 12.98], [0.0, 3.87, 13.03], [0.0, 0.0, 13.03], [5.13, 5.8, 13.07], [2.78, 1.94, 13.14], [1.51, 7.45, 14.26], [1.51, 4.16, 14.26], [4.27, 0.29, 14.53], [4.27, 3.58, 14.53], [0.03, 5.8, 15.65], [2.37, 1.94, 15.72], [2.76, 3.87, 15.76], [2.76, 0.0, 15.76], [3.14, 5.8, 15.81], [5.49, 1.94, 15.87], [1.25, 7.45, 17.0], [1.25, 4.16, 17.0], [4.0, 0.29, 17.26], [4.0, 3.58, 17.26], [2.73, 5.8, 18.39], [0.38, 1.94, 18.45], [0.0, 3.87, 18.5], [0.0, 0.0, 18.5], [5.13, 5.8, 18.54], [2.78, 1.94, 18.61], [1.49, 7.46, 19.75], [1.49, 4.15, 19.75], [4.25, 0.28, 19.97], [4.25, 3.58, 19.97], [0.04, 5.8, 21.2], [2.4, 1.93, 21.2], [2.77, 3.88, 21.22], [2.77, 7.73, 21.22], [3.13, 5.81, 21.27], [5.48, 1.93, 21.34], [1.33, 7.49, 22.53], [1.32, 4.12, 22.53], [4.05, 0.27, 22.68], [4.05, 3.6, 22.68], [2.76, 5.81, 23.87], [0.31, 1.93, 23.87], [5.5, 3.88, 24.01], [5.5, 7.73, 24.01], [5.18, 5.8, 23.84], [2.73, 1.94, 23.94], [1.46, 7.59, 25.28], [1.47, 4.02, 25.28], [3.9, 7.74, 45.31], [5.46, 5.8, 44.71], [2.85, 7.74, 43.85], [2.46, 5.8, 43.99], [1.15, 7.74, 42.65], [4.02, 7.74, 42.44], [2.75, 5.8, 41.05], [0.05, 7.74, 41.09], [5.47, 5.8, 41.04], [4.13, 7.74, 39.66], [1.37, 7.74, 39.66], [5.5, 5.8, 38.23], [2.75, 7.74, 38.23], [2.75, 5.8, 38.23], [1.37, 7.74, 36.8], [4.13, 7.74, 36.8], [2.75, 5.8, 35.37], [5.5, 7.74, 35.37], [5.5, 5.8, 35.37], [4.13, 7.74, 33.94], [1.37, 7.74, 33.94], [5.5, 5.8, 32.5], [2.75, 7.74, 32.5], [2.75, 5.8, 32.5], [1.37, 7.73, 31.06], [4.13, 7.74, 31.07], [2.75, 5.8, 29.64], [5.5, 7.74, 29.64], [5.47, 5.8, 29.61], [4.11, 0.04, 28.21], [1.36, 7.71, 28.19], [0.0, 5.8, 26.71], [2.75, 7.74, 26.79], [2.86, 5.8, 26.73], [4.09, 0.12, 25.36], [3.9, 3.87, 45.31], [5.46, 1.93, 44.71], [2.85, 3.87, 43.85], [2.46, 1.93, 43.99], [1.15, 3.87, 42.65], [4.02, 3.87, 42.44], [2.75, 1.93, 41.05], [0.05, 3.87, 41.09], [5.47, 1.93, 41.04], [4.13, 3.87, 39.66], [1.37, 3.87, 39.66], [5.5, 1.93, 38.23], [2.75, 3.87, 38.23], [2.75, 1.93, 38.23], [1.37, 3.87, 36.8], [4.13, 3.87, 36.8], [2.75, 1.93, 35.37], [5.5, 3.87, 35.37], [5.5, 1.93, 35.37], [4.13, 3.87, 33.94], [1.37, 3.87, 33.94], [5.5, 1.93, 32.5], [2.75, 3.87, 32.5], [2.75, 1.93, 32.5], [1.37, 3.87, 31.06], [4.13, 3.86, 31.07], [2.74, 1.93, 29.65], [5.5, 3.87, 29.64], [0.02, 1.93, 29.63], [4.11, 3.82, 28.21], [1.36, 3.89, 28.19], [5.5, 1.93, 26.73], [2.76, 3.87, 26.79], [2.61, 1.93, 26.67], [4.09, 3.74, 25.36]], "relaxed_positions_A": [[3.78, 0.08, 6.53], [3.78, 3.79, 6.53], [2.92, 5.81, 7.39], [0.41, 1.94, 7.37], [5.37, 3.8, 7.57], [5.37, 0.08, 7.57], [5.37, 5.8, 7.55], [2.81, 1.94, 7.6], [1.53, 7.53, 8.65], [1.53, 4.08, 8.65], [4.35, 0.26, 9.16], [4.34, 3.6, 9.16], [0.09, 5.8, 10.1], [2.4, 1.93, 10.25], [2.76, 3.86, 10.25], [2.76, 0.01, 10.25], [3.11, 5.8, 10.23], [0.0, 1.93, 10.44], [1.26, 7.45, 11.51], [1.26, 4.16, 11.51], [4.0, 0.29, 11.79], [4.0, 3.58, 11.79], [2.73, 5.8, 12.92], [0.38, 1.94, 12.98], [0.0, 3.87, 13.03], [0.0, 0.0, 13.03], [5.13, 5.8, 13.07], [2.78, 1.94, 13.14], [1.51, 7.45, 14.26], [1.51, 4.16, 14.26], [4.27, 0.29, 14.53], [4.27, 3.58, 14.53], [0.03, 5.8, 15.65], [2.37, 1.94, 15.72], [2.76, 3.87, 15.76], [2.76, 0.0, 15.76], [3.14, 5.8, 15.81], [5.49, 1.94, 15.87], [1.25, 7.45, 17.0], [1.25, 4.16, 17.0], [4.0, 0.29, 17.26], [4.0, 3.58, 17.26], [2.73, 5.8, 18.39], [0.38, 1.94, 18.45], [0.0, 3.87, 18.5], [0.0, 0.0, 18.5], [5.13, 5.8, 18.54], [2.78, 1.94, 18.61], [1.49, 7.46, 19.76], [1.49, 4.15, 19.76], [4.25, 0.28, 19.97], [4.25, 3.59, 19.97], [0.04, 5.8, 21.18], [2.4, 1.93, 21.21], [2.77, 3.88, 21.22], [2.77, 7.73, 21.22], [3.13, 5.8, 21.28], [5.49, 1.93, 21.32], [1.32, 7.49, 22.53], [1.32, 4.12, 22.53], [4.05, 0.27, 22.67], [4.05, 3.6, 22.67], [2.77, 5.81, 23.86], [0.31, 1.93, 23.86], [5.5, 3.88, 23.97], [5.5, 7.73, 23.97], [5.18, 5.8, 23.83], [2.73, 1.94, 23.93], [1.47, 7.59, 25.27], [1.47, 4.02, 25.27], [3.91, 7.74, 45.28], [5.47, 5.8, 44.68], [2.85, 7.74, 43.82], [2.47, 5.8, 43.96], [1.16, 7.74, 42.62], [4.02, 7.74, 42.41], [2.75, 5.8, 41.02], [0.05, 7.74, 41.07], [5.47, 5.8, 41.01], [4.13, 7.74, 39.63], [1.37, 7.74, 39.63], [5.51, 5.8, 38.2], [2.75, 7.74, 38.2], [2.75, 5.8, 38.2], [1.37, 7.74, 36.77], [4.13, 7.74, 36.77], [2.75, 5.8, 35.34], [5.51, 7.74, 35.34], [5.51, 5.8, 35.34], [4.13, 7.74, 33.91], [1.37, 7.74, 33.91], [5.51, 5.8, 32.48], [2.75, 7.74, 32.48], [2.75, 5.8, 32.48], [1.37, 7.73, 31.05], [4.13, 7.74, 31.05], [2.75, 5.8, 29.62], [5.51, 7.74, 29.61], [5.48, 5.8, 29.6], [4.12, 0.05, 28.2], [1.37, 7.71, 28.18], [0.01, 5.8, 26.69], [2.76, 7.74, 26.76], [2.87, 5.8, 26.72], [4.1, 0.12, 25.34], [3.91, 3.87, 45.28], [5.47, 1.93, 44.68], [2.85, 3.87, 43.82], [2.47, 1.93, 43.96], [1.16, 3.87, 42.62], [4.02, 3.87, 42.41], [2.75, 1.93, 41.02], [0.05, 3.87, 41.07], [5.47, 1.93, 41.01], [4.13, 3.87, 39.63], [1.37, 3.87, 39.63], [5.51, 1.93, 38.2], [2.75, 3.87, 38.2], [2.75, 1.93, 38.2], [1.37, 3.87, 36.77], [4.13, 3.87, 36.77], [2.75, 1.93, 35.34], [5.51, 3.87, 35.34], [5.51, 1.93, 35.34], [4.13, 3.87, 33.91], [1.37, 3.87, 33.91], [5.51, 1.93, 32.48], [2.75, 3.87, 32.48], [2.75, 1.93, 32.48], [1.37, 3.88, 31.05], [4.13, 3.86, 31.05], [2.75, 1.93, 29.63], [5.51, 3.87, 29.61], [0.02, 1.93, 29.62], [4.12, 3.82, 28.2], [1.37, 3.9, 28.18], [5.51, 1.93, 26.71], [2.76, 3.87, 26.76], [2.62, 1.93, 26.66], [4.1, 3.75, 25.34]], "largest_force_eV_per_A": 0.038}, "notes_on_the_results": {"warnings": ["LaCrO₃'s bare levels, and so the dipole, are those of its partly filled plane, and may be far from a real surface's. So may the line-up, where the crystals hardly bond.", "In the slab of KTaO₃, the elements' potentials have shifted from the bulk's by amounts that differ by 0.33 eV, and their mean places its edges.", "KTaO₃'s bare levels, and so the dipole, are those of its partly filled plane, and may be far from a real surface's. So may the line-up, where the crystals hardly bond.", "Alone, the slab of KTaO₃ has rearranged, moving an atom of K by 1.8 Å. Its bare levels are that slab's, and the work is measured against it."]}, "run_times": ["structure search with the learned potential PET-MAD and D3 (140 atoms): 366 s on 16 vCPUs (AMD EPYC).", "r²SCAN+rVV10 potentials and edges of a bulk crystal in our DFT code, 2 runs (5 to 20 atoms): 4 to 41 s each on 16 vCPUs (AMD EPYC, Intel Xeon).", "HSE06 band edges of a bulk crystal in our DFT code, 2 runs (5 to 20 atoms): 6 to 23 s each on 16 vCPUs (AMD EPYC).", "r²SCAN+rVV10 relaxation of a slab in our DFT code, 5 runs (70 to 140 atoms): 79 to 1,703 s each on 16 vCPUs (Intel Xeon).", "r²SCAN+rVV10 single point of a slab in our DFT code, 5 runs (70 to 140 atoms): 50 to 676 s each on 16 vCPUs (Intel Xeon)."]}